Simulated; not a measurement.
{"material": "Fm-3m MgSe(100) on R-3m NaRhO₂(10-14)", "family": "junctions of semiconductors and insulators", "design": {"substrate": "NaRhO2", "film": "MgSe", "fit": 1}, "method": "One abrupt interface between two stoichiometric slabs in vacuum, at 0 K, with the film strained to the substrate. Indices are on the axes of each space group's standard setting. Each crystal was relaxed beforehand in r²SCAN+rVV10 in VASP. The learned potential PET-MAD ranked its faces and endings, and with D3 chose the arrangement, and but for magnetic metals and some other magnets set the film's thinning and inner displacements and each slab's far face, which DFT holds as they are. r²SCAN+rVV10 in our DFT code (PAW, 480 eV, dipole correction) relaxed up to 6 Å on each side of the interface, and the same atoms of each slab alone, for up to three pairs of endings. The values are those of the pair with the highest work of separation less the cost of its two cuts, which is the potential's less what the bare slabs gain in DFT. Band edges are those of the unstrained bulk crystals in HSE06, plus any spin–orbit shift from r²SCAN in VASP, lined up by the atoms' potentials in each slab's middle, and followed to the interface along any field there.", "check_against_measurements": {"summary": "The valence offsets were compared with published measurements on 103 pairs, whatever face was measured, and the conduction offsets on 40, many of them derived from measured gaps. They were 0.91 and 0.93 eV off (root mean square). Half of the valence offsets were within 0.38 eV, but 19 missed by over 1 eV, and the worst by 3.9 eV. Sorted afterwards, those with a face that is said to be made neutral by a partly filled plane, or with a warning of a field, did no better than predicting no change, and those with a gap of over 6 eV were about 1.2 eV off. The work and the dipole are unchecked. About a fifth of the library was added after this comparison: most of its magnets, ordered alloys and semimetals, every crystal of over 24 atoms, and those with Pr, Nd or a noble gas.", "properties": {"valence offset": {"bar": "missed, with a mean error in a change of 0.92 eV, against a bar of 0.35 and 1.76 for predicting no change", "least_change_taken_as_resolved": "0.95 eV"}, "conduction offset": {"bar": "missed, with a mean error in a change of 0.70 eV, against a bar of 0.35 and 1.42 for predicting no change", "least_change_taken_as_resolved": "0.95 eV"}}}, "known_limit": "Our DFT code often warns that a k-mesh, which is shifted off Γ, lacks the crystal's symmetry. For 107 bulk crystals with that warning, the HSE06 gaps were within 0.1 eV of VASP's. Its effect on the slabs is untested.", "warnings": ["Nothing tests how far the two crystals would react in time, or whether this interface could be grown. Other faces, endings or oxygen contents can give very different values."], "substrate": {"formula": "NaRhO2", "space_group": "R-3m", "lattice_lengths_A": [3.111, 3.111, 15.156], "face": "(10-14)", "cells_in_the_ending": 1, "outer_planes_before_relaxing": "NaRhO₂, NaRhO₂ at 2.3 Å", "on_the_relaxed_bare_face": "each element's outermost atom lies at a depth of 0.0 Å for Na, 0.0 Å for O and 0.2 Å for Rh", "hse06_gap_eV": 3.25, "r2scan_rvv10_gap_without_spin_orbit_coupling_eV": 1.73, "spin_orbit_coupling_included": true, "bare_ionisation_energy_eV": 5.02, "bare_electron_affinity_eV": 1.77}, "film": {"formula": "MgSe", "space_group": "Fm-3m", "lattice_lengths_A": [5.451, 5.451, 5.451], "face": "(100)", "cells_in_the_ending": 1, "outer_planes_before_relaxing": "MgSe, MgSe at 2.7 Å", "on_the_relaxed_bare_face": "each element's outermost atom lies at a depth of 0.0 Å for Se and 0.2 Å for Mg", "note": "The lattice lengths are the unstrained crystal's, and the bare levels the strained film's.", "hse06_gap_eV": 2.54, "r2scan_rvv10_gap_without_spin_orbit_coupling_eV": 2.47, "spin_orbit_coupling_included": true, "bare_ionisation_energy_eV": 5.48, "bare_electron_affinity_eV": 2.94}, "fit": "5 cells of MgSe(100) on 4 of NaRhO₂(10-14), with [031] along [4-40-1], in 77.1 Å² and 214 atoms; the film is strained by +2.1% and +1.7% in the plane and −0.9% along its normal", "values": {"valence_offset_eV": -0.1, "conduction_offset_eV": -0.81, "work_of_separation_J_per_m2": 0.93, "shortest_distance_across_A": 2.03, "interface_dipole_eV": 0.36, "alignment": "between types I and II, as the two valence edges are nearly level"}, "standard_errors": {}, "definitions": {"valence_offset_eV": "The film's valence edge less the substrate's.", "conduction_offset_eV": "The film's conduction edge less the substrate's.", "work_of_separation_J_per_m2": "The energy to part the interface into two relaxed slabs, with the film still strained.", "shortest_distance_across_A": "The shortest distance between an atom of the substrate and one of the film.", "interface_dipole_eV": "How far joining raises the film's levels against the substrate's, from where a common vacuum level puts them."}, "search": ["the learned potential PET-MAD, with D3's dispersion, relaxed 32 placings, and has a work of separation of 1.04 J/m² for this one", "NaRhO₂ ends, before relaxing and in one cell of its face, in NaRhO₂, NaRhO₂ at 2.3 Å", "MgSe ends, before relaxing and in one cell of its face, in MgSe, MgSe at 2.7 Å"], "other_endings": [], "bonding": "shortest distance across 2.03 Å (Mg–O, the film's atom first); contacts within 1.17 times their covalent radii and 0.7 Å of both atoms' shortest: Mg–O 2.6 per nm² at 2.03–2.04 Å, Se–Rh 3.9 per nm² at 2.50–2.64 Å, Se–Na 5.2 per nm² at 2.88–3.34 Å, Mg–Rh 2.6 per nm² at 2.95–3.20 Å, Mg–Na 3.9 per nm² at 3.16–3.44 Å", "structure": {"cell_A": [[6.222, 6.199, 0.0], [-6.222, 6.199, 0.0], [0.0, 0.0, 50.4]], "symbols": "O Na Rh O O Na Rh O O Na Rh O O Na Rh O O Na Rh O O Na Rh O O Na Rh O O Na Rh O O Na Rh O O Na Rh O O Na Rh O O Na Rh O O Na Rh O O Na Rh O O Na Rh O O Na Rh O O Na Rh O O Na Rh O O Na Rh O O Na Rh O O Na Rh O O Na Rh O O Na Rh O O Na Rh O O Na Rh O O Na Rh O O Na Rh O O Na Rh O O Na Rh O O Na Rh O O Na Rh O O Na Rh O O Na Rh O O Na Rh O O Na Rh O O Na Rh O Mg Se Mg Se Mg Se Mg Se Mg Se Mg Se Mg Se Mg Se Mg Se Mg Se Mg Se Mg Se Mg Se Mg Se Mg Se Mg Se Mg Se Mg Se Mg Se Mg Se Mg Se Mg Se Mg Se Mg Se Mg Se Mg Se Mg Se Mg Se Mg Se Mg Se Mg Se Mg Se Mg Se Mg Se Mg Se", "substrate_atoms": 144, "positions_from_the_learned_potential_A": [[-1.56, 7.88, 6.96], [3.11, 6.12, 6.93], [-3.12, 9.18, 7.09], [-1.56, 10.56, 7.18], [3.11, 3.2, 9.08], [-1.56, 7.62, 9.23], [-1.56, 10.76, 9.24], [3.11, 5.9, 9.36], [4.67, 4.76, 11.31], [-3.11, 9.22, 11.43], [3.11, 6.12, 11.42], [-1.56, 7.49, 11.55], [-3.11, 6.33, 13.47], [-1.56, 10.79, 13.61], [-1.56, 7.69, 13.61], [-3.11, 9.05, 13.74], [-1.56, 7.89, 15.67], [3.11, 6.15, 15.8], [-3.11, 9.25, 15.8], [-1.56, 10.61, 15.94], [-0.0, 9.46, 17.86], [-1.56, 7.71, 18.0], [-1.56, 10.81, 18.0], [3.11, 5.97, 18.14], [4.67, 4.8, 20.05], [-3.12, 9.25, 20.19], [3.12, 6.17, 20.2], [-1.56, 7.52, 20.25], [0.04, 6.35, 22.24], [-1.57, 10.8, 22.3], [-1.54, 7.7, 22.31], [-3.13, 9.05, 22.54], [-1.48, 7.78, 24.3], [-3.15, 6.12, 24.56], [-3.05, 9.01, 24.62], [-1.61, 10.42, 24.49], [1.55, 1.68, 6.96], [-0.0, 6.12, 6.93], [-0.01, 2.98, 7.09], [1.55, 4.36, 7.18], [-0.0, 3.2, 9.08], [-4.67, 7.62, 9.23], [1.55, 4.56, 9.24], [-0.0, 5.9, 9.36], [1.55, 4.76, 11.31], [-0.0, 3.03, 11.43], [-0.0, 6.12, 11.42], [-4.67, 7.49, 11.55], [0.0, 0.13, 13.47], [1.56, 4.59, 13.61], [-4.67, 7.69, 13.61], [0.0, 2.85, 13.74], [1.56, 1.7, 15.67], [0.0, 6.15, 15.8], [0.0, 3.05, 15.8], [1.56, 4.41, 15.94], [3.11, 3.26, 17.86], [-4.67, 7.71, 18.0], [1.56, 4.62, 18.0], [0.0, 5.97, 18.14], [1.57, 4.8, 20.07], [-0.0, 3.07, 20.23], [0.01, 6.16, 20.18], [-4.67, 7.54, 20.33], [-3.11, 6.36, 22.24], [1.58, 4.58, 22.47], [-4.69, 7.7, 22.41], [0.0, 2.9, 22.62], [1.47, 1.57, 24.47], [6.07, 6.07, 24.55], [0.0, 2.99, 24.73], [1.68, 4.24, 24.95], [1.55, 7.88, 6.96], [-0.0, 12.32, 6.93], [-0.01, 9.18, 7.09], [1.55, 10.56, 7.18], [-0.0, 9.4, 9.08], [1.55, 7.62, 9.23], [1.55, 10.76, 9.24], [-0.0, 12.1, 9.36], [-4.67, 4.76, 11.31], [-0.0, 9.22, 11.43], [-0.0, 12.32, 11.42], [1.56, 7.49, 11.55], [-0.0, 6.33, 13.47], [1.56, 10.79, 13.61], [1.56, 7.69, 13.61], [0.0, 9.05, 13.74], [1.56, 7.89, 15.67], [0.0, 12.35, 15.8], [0.0, 9.25, 15.8], [1.56, 10.61, 15.94], [-3.11, 3.26, 17.86], [1.56, 7.71, 18.0], [1.56, 10.81, 18.0], [0.0, 12.17, 18.14], [-4.67, 4.8, 20.05], [0.0, 9.25, 20.14], [-0.01, 12.37, 20.2], [1.57, 7.52, 20.28], [3.11, 6.37, 22.27], [1.55, 10.84, 22.28], [1.59, 7.74, 22.35], [0.01, 9.03, 22.42], [1.6, 7.96, 24.37], [0.12, 6.19, 24.58], [-0.01, 9.27, 24.47], [1.45, 10.65, 24.46], [-1.56, 1.68, 6.96], [-3.11, 6.12, 6.93], [3.1, 9.18, 7.09], [-1.56, 4.36, 7.18], [-3.11, 3.2, 9.08], [4.66, 7.62, 9.23], [-1.56, 4.56, 9.24], [-3.11, 5.9, 9.36], [-1.56, 4.76, 11.31], [3.11, 9.22, 11.43], [-3.11, 6.12, 11.42], [4.67, 7.49, 11.55], [3.11, 6.33, 13.47], [-1.56, 4.59, 13.61], [4.67, 7.69, 13.61], [3.11, 9.05, 13.74], [-1.56, 1.7, 15.67], [-3.11, 6.15, 15.8], [3.11, 9.25, 15.8], [-1.56, 4.41, 15.94], [-0.0, 3.26, 17.86], [4.67, 7.71, 18.0], [-1.56, 4.62, 18.0], [-3.11, 5.97, 18.14], [-1.56, 4.8, 20.07], [3.13, 9.27, 20.2], [-3.11, 6.17, 20.18], [4.67, 7.54, 20.35], [-0.03, 0.16, 22.25], [-1.53, 4.64, 22.5], [4.66, 7.74, 22.44], [3.14, 9.11, 22.59], [-1.62, 1.74, 24.52], [3.13, 6.09, 24.6], [3.03, 9.38, 24.68], [-1.5, 4.51, 24.96], [-0.12, 9.02, 43.27], [-2.61, 7.78, 43.47], [-2.6, 7.79, 40.76], [-0.12, 9.02, 40.66], [-0.12, 9.02, 38.0], [-2.61, 7.78, 38.0], [-2.61, 7.78, 35.3], [-0.12, 9.02, 35.3], [-0.12, 9.02, 32.59], [-2.61, 7.78, 32.59], [-2.63, 7.85, 29.88], [-0.12, 9.02, 29.92], [2.15, 4.16, 26.94], [-2.73, 7.9, 27.01], [3.62, 7.78, 43.27], [1.13, 6.54, 43.47], [1.13, 6.55, 40.76], [3.61, 7.78, 40.66], [3.62, 7.78, 38.0], [1.13, 6.54, 38.0], [1.13, 6.54, 35.3], [3.62, 7.78, 35.3], [3.62, 7.78, 32.59], [1.13, 6.54, 32.59], [1.09, 6.51, 29.89], [3.65, 7.79, 29.95], [-0.22, 8.95, 27.31], [1.06, 6.56, 27.25], [-1.36, 5.3, 43.27], [-3.85, 4.06, 43.47], [-3.85, 4.07, 40.76], [-1.36, 5.3, 40.66], [-1.36, 5.3, 38.0], [-3.85, 4.06, 38.0], [-3.85, 4.06, 35.3], [-1.36, 5.3, 35.3], [-1.36, 5.3, 32.59], [-3.85, 4.06, 32.59], [-3.79, 4.01, 29.93], [-1.41, 5.32, 29.78], [-5.06, 6.48, 27.39], [-3.85, 3.89, 27.12], [2.37, 4.06, 43.27], [-0.12, 2.82, 43.47], [-0.11, 2.83, 40.76], [2.37, 4.06, 40.66], [2.37, 4.06, 38.0], [-0.12, 2.82, 38.0], [-0.12, 2.82, 35.3], [2.37, 4.06, 35.3], [2.37, 4.06, 32.59], [-0.12, 2.82, 32.59], [-0.1, 2.9, 29.95], [2.35, 4.06, 29.87], [-1.38, 4.96, 26.95], [-0.11, 2.65, 27.19], [-5.09, 6.54, 43.27], [4.86, 5.3, 43.47], [4.86, 5.31, 40.76], [-5.1, 6.54, 40.66], [-5.09, 6.54, 38.0], [4.86, 5.3, 38.0], [4.86, 5.3, 35.3], [-5.09, 6.54, 35.3], [-5.09, 6.54, 32.59], [4.86, 5.3, 32.59], [4.84, 5.3, 29.9], [-5.03, 6.52, 29.93], [3.64, 7.72, 27.33], [4.92, 5.34, 27.27]], "relaxed_positions_A": [[-1.56, 7.88, 6.96], [3.11, 6.12, 6.93], [-3.12, 9.18, 7.09], [-1.56, 10.56, 7.18], [3.11, 3.2, 9.08], [-1.56, 7.62, 9.23], [-1.56, 10.76, 9.24], [3.11, 5.9, 9.36], [4.67, 4.76, 11.31], [-3.11, 9.22, 11.43], [3.11, 6.12, 11.42], [-1.56, 7.49, 11.55], [-3.11, 6.33, 13.47], [-1.56, 10.79, 13.61], [-1.56, 7.69, 13.61], [-3.11, 9.05, 13.74], [-1.56, 7.89, 15.67], [3.11, 6.15, 15.8], [-3.11, 9.25, 15.8], [-1.56, 10.61, 15.94], [0.0, 9.46, 17.86], [-1.56, 7.71, 18.0], [-1.56, 10.81, 18.0], [3.11, 5.97, 18.14], [4.67, 4.81, 20.05], [-3.12, 9.26, 20.2], [3.12, 6.18, 20.2], [-1.56, 7.52, 20.28], [0.02, 6.37, 22.23], [-1.58, 10.81, 22.32], [-1.55, 7.71, 22.35], [-3.14, 9.07, 22.59], [-1.48, 7.8, 24.34], [-3.15, 6.12, 24.58], [-3.06, 9.03, 24.67], [-1.61, 10.44, 24.52], [1.55, 1.68, 6.96], [-0.0, 6.12, 6.93], [-0.01, 2.98, 7.09], [1.55, 4.36, 7.18], [-0.0, 3.2, 9.08], [-4.67, 7.62, 9.23], [1.55, 4.56, 9.24], [-0.0, 5.9, 9.36], [1.55, 4.76, 11.31], [-0.0, 3.03, 11.43], [-0.0, 6.12, 11.42], [-4.67, 7.49, 11.55], [0.0, 0.13, 13.47], [1.56, 4.59, 13.61], [-4.67, 7.69, 13.61], [0.0, 2.85, 13.74], [1.56, 1.7, 15.67], [0.0, 6.15, 15.8], [0.0, 3.05, 15.8], [1.56, 4.41, 15.94], [3.11, 3.26, 17.86], [-4.67, 7.71, 18.0], [1.56, 4.62, 18.0], [0.0, 5.97, 18.14], [1.56, 4.82, 20.07], [-0.0, 3.08, 20.24], [0.01, 6.17, 20.18], [-4.67, 7.54, 20.35], [-3.11, 6.38, 22.24], [1.57, 4.6, 22.48], [-4.69, 7.71, 22.44], [-0.0, 2.9, 22.66], [1.48, 1.57, 24.5], [6.07, 6.08, 24.58], [-0.0, 2.98, 24.77], [1.66, 4.24, 24.95], [1.55, 7.88, 6.96], [-0.0, 12.32, 6.93], [-0.01, 9.18, 7.09], [1.55, 10.56, 7.18], [-0.0, 9.4, 9.08], [1.55, 7.62, 9.23], [1.55, 10.76, 9.24], [-0.0, 12.1, 9.36], [-4.67, 4.76, 11.31], [-0.0, 9.22, 11.43], [-0.0, 12.32, 11.42], [1.56, 7.49, 11.55], [0.0, 6.33, 13.47], [1.56, 10.79, 13.61], [1.56, 7.69, 13.61], [0.0, 9.05, 13.74], [1.56, 7.89, 15.67], [0.0, 12.35, 15.8], [0.0, 9.25, 15.8], [1.56, 10.61, 15.94], [-3.11, 3.26, 17.86], [1.56, 7.71, 18.0], [1.56, 10.81, 18.0], [0.0, 12.17, 18.14], [-4.68, 4.82, 20.05], [0.0, 9.25, 20.15], [-0.01, 12.38, 20.2], [1.57, 7.52, 20.31], [3.11, 6.39, 22.27], [1.56, 10.85, 22.29], [1.58, 7.74, 22.38], [0.01, 9.01, 22.5], [1.59, 7.96, 24.39], [0.12, 6.19, 24.6], [-0.01, 9.31, 24.47], [1.46, 10.65, 24.48], [-1.56, 1.68, 6.96], [-3.11, 6.12, 6.93], [3.1, 9.18, 7.09], [-1.56, 4.36, 7.18], [-3.11, 3.2, 9.08], [4.66, 7.62, 9.23], [-1.56, 4.56, 9.24], [-3.11, 5.9, 9.36], [-1.56, 4.76, 11.31], [3.11, 9.22, 11.43], [-3.11, 6.12, 11.42], [4.67, 7.49, 11.55], [3.11, 6.33, 13.47], [-1.56, 4.59, 13.61], [4.67, 7.69, 13.61], [3.11, 9.05, 13.74], [-1.56, 1.7, 15.67], [-3.11, 6.15, 15.8], [3.11, 9.25, 15.8], [-1.56, 4.41, 15.94], [0.0, 3.26, 17.86], [4.67, 7.71, 18.0], [-1.56, 4.62, 18.0], [-3.11, 5.97, 18.14], [-1.56, 4.82, 20.06], [3.13, 9.27, 20.21], [-3.12, 6.17, 20.19], [4.67, 7.54, 20.37], [-0.03, 0.18, 22.26], [-1.54, 4.64, 22.51], [4.66, 7.74, 22.46], [3.14, 9.11, 22.62], [-1.63, 1.73, 24.54], [3.13, 6.09, 24.62], [3.03, 9.37, 24.7], [-1.51, 4.5, 24.98], [-0.12, 9.01, 43.32], [-2.61, 7.76, 43.53], [-2.6, 7.77, 40.81], [-0.12, 9.0, 40.71], [-0.12, 9.0, 38.05], [-2.61, 7.76, 38.05], [-2.61, 7.76, 35.35], [-0.12, 9.0, 35.35], [-0.12, 9.0, 32.65], [-2.61, 7.76, 32.65], [-2.63, 7.83, 29.91], [-0.12, 9.01, 29.98], [2.13, 4.14, 26.93], [-2.73, 7.92, 27.04], [3.62, 7.77, 43.32], [1.13, 6.52, 43.53], [1.13, 6.53, 40.81], [3.61, 7.76, 40.71], [3.62, 7.76, 38.05], [1.13, 6.52, 38.05], [1.13, 6.52, 35.35], [3.62, 7.76, 35.35], [3.62, 7.76, 32.65], [1.13, 6.52, 32.65], [1.1, 6.48, 29.93], [3.65, 7.77, 29.99], [-0.22, 8.9, 27.38], [1.07, 6.54, 27.3], [-1.36, 5.29, 43.32], [-3.85, 4.04, 43.53], [-3.85, 4.05, 40.81], [-1.36, 5.28, 40.71], [-1.36, 5.28, 38.05], [-3.85, 4.04, 38.05], [-3.85, 4.04, 35.35], [-1.36, 5.28, 35.35], [-1.36, 5.28, 32.65], [-3.85, 4.04, 32.65], [-3.79, 4.0, 29.96], [-1.41, 5.31, 29.83], [-5.06, 6.47, 27.42], [-3.86, 3.86, 27.15], [2.37, 4.05, 43.32], [-0.12, 2.8, 43.53], [-0.11, 2.81, 40.81], [2.37, 4.04, 40.71], [2.37, 4.04, 38.05], [-0.12, 2.8, 38.05], [-0.12, 2.8, 35.35], [2.37, 4.04, 35.35], [2.37, 4.04, 32.65], [-0.12, 2.8, 32.65], [-0.1, 2.87, 29.98], [2.35, 4.04, 29.93], [-1.39, 4.94, 26.96], [-0.12, 2.64, 27.24], [-5.09, 6.53, 43.32], [4.86, 5.28, 43.53], [4.86, 5.29, 40.81], [-5.1, 6.52, 40.71], [-5.09, 6.52, 38.05], [4.86, 5.28, 38.05], [4.86, 5.28, 35.35], [-5.09, 6.52, 35.35], [-5.09, 6.52, 32.65], [4.86, 5.28, 32.65], [4.84, 5.28, 29.93], [-5.03, 6.5, 29.98], [3.64, 7.69, 27.35], [4.93, 5.31, 27.31]], "largest_force_eV_per_A": 0.043}, "run_times": ["structure search with the learned potential PET-MAD and D3 (214 atoms): 370 s on 16 vCPUs (AMD EPYC).", "r²SCAN+rVV10 potentials and edges of a bulk crystal in our DFT code, 2 runs (2 to 4 atoms): 4 to 5 s each on 16 vCPUs (AMD EPYC).", "HSE06 band edges of a bulk crystal in our DFT code, 2 runs (2 to 4 atoms): 6 to 7 s each on 16 vCPUs (AMD EPYC).", "r²SCAN+rVV10 relaxation of a slab in our DFT code, 3 runs (70 to 214 atoms): 41 to 1,136 s each on 16 vCPUs (AMD EPYC, Intel Xeon).", "r²SCAN+rVV10 single point of a slab in our DFT code (214 atoms): 227 s on 60 vCPUs (AMD EPYC).", "r²SCAN+rVV10 single point of a slab in our DFT code, 2 runs (70 to 144 atoms): 62 to 151 s each on 16 vCPUs (AMD EPYC)."]}